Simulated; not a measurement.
{"property": "nucleation of a metal on a surface: a small cluster, flat against heaped", "metal": "Cu", "atoms": 3, "substrate": "bare WC(0001), ending in W", "series": ["Cu clusters on bare WC(0001), ending in W, by the number of atoms", "Clusters of 3 atoms on bare WC(0001), ending in W, by the metal", "Clusters of 3 Cu atoms, by the substrate"], "slab": "The slab was cut from the bulk crystal, with 7 atomic layers, and W outermost on both sides. The lowest 3 are held at the bulk's places. Its cell has 84 atoms.", "method": "Plane-wave PAW DFT, with a dipole correction, a 3×3 k-mesh and 0.15 eV of Gaussian smearing, from which the energies are extrapolated to none. r²SCAN+rVV10 (cutoff 450 eV) chose the structures. RPBE (420 eV) and PBEsol (420 eV) relaxed those again wherever they give a value, with no wider search. All are on r²SCAN+rVV10's lattice. In the DFT code each final energy had a search for lower electronic states with collinear spins, which doesn't try every magnetic order. There is no spin–orbit, zero-point or thermal term, and no vibrations were calculated. The free atom is in each method's lowest state, which needn't be the real atom's.", "search": "The learned potentials PET-MAD-S v1.6.0 and PET-OMat-S v1.0.0 (with D3) and a third one relaxed 370 random, grown and altered starts, and any that split or came within 4.3 Å of its periodic image was dropped. r²SCAN+rVV10 at 450 eV on a 2×2 k-mesh shifted off Γ began to relax 14 of their low structures, and went on with 7, of which 5 had the full settings. A potential also chose some of the relaxations' steps, but every structure here ends on DFT's own forces (at most 0.06 eV/Å, or 0.08 in the other relaxed methods).", "definitions": "A cluster is heaped if an atom sits on top of others, or stands over 1.2 Å above one and clearly further from the slab, so an upright one counts. Any other is called flat, and can be tilted, puckered or even three-dimensional. Either may be a saddle. One under which a bond of the slab has parted counts apart, as reacted. Reactions, alloying and defects weren't searched for. But for their difference, the energies are of the lower of flat and heaped, and a positive binding is a gain.", "known_errors": "This method missed our own marks against measurements. In r²SCAN+rVV10, dimers' binding on metals had a median error of 47% (0.09 eV; always guessing the measured median gives 34%), too strong in 6 of 14, with the right sign in 10 of 11 changes over 0.1 eV. Lone atoms' binding, nearly all on metals, had a median error of 26% (0.53 eV; always guessing the measured median gives 15%), too strong in 21 of 26, with the right sign in 48 of 62 changes over 0.1 eV. Whether the flat cluster of six is the lower gave the observed wetting in 50 of 59 pairs, and wrongly said 'wets' in 9 and 'does not wet' in 0, while guessing that metals alone are wetted gets 50. No nitride, silica or passivated face was among these. A search of twice the effort from another seed, on 25 random pairs of this sort, ended over 0.1 eV lower for 8 of 129 structures and as much higher for 1 (by at most 1.2 eV, or 11% of that one's binding against free atoms). It found 6 forms that the first hadn't, and missed 3. With a denser mesh (and a metal one layer thicker) or a wider sheet, the binding per atom of 12 clusters of four against free atoms moved by at most 0.09 eV (2%). Heaped less flat moved by at most 0.11 eV (10% of its mean size), but for one case whose new search missed the lowest heap, by 2.0 eV.", "energies_eV": {"heaped less flat, for the whole cluster (positive if flat is lower)": {"r²SCAN+rVV10": 1.71, "RPBE": 1.22, "PBEsol": 1.7}, "binding per atom, against lone adatoms": {"r²SCAN+rVV10": 0.13, "RPBE": 0.11, "PBEsol": 0.18}, "binding of the last atom, against a lone adatom": {"r²SCAN+rVV10": 0.38, "RPBE": 0.33, "PBEsol": 0.44}, "energy per atom over the bulk metal": {"r²SCAN+rVV10": 0.18, "RPBE": 0.02, "PBEsol": 0.15}, "binding per atom, against free atoms": {"r²SCAN+rVV10": 3.95, "RPBE": 3.02, "PBEsol": 3.92}}, "agreement_on_the_sign": {"heaped less flat, for the whole cluster (positive if flat is lower)": "all 3 methods agree", "binding per atom, against lone adatoms": "all 3 methods agree"}, "changes_of_form": ["Of the heaped structures that r²SCAN+rVV10 followed, 4 became flat. So the one that is given may be barely stable, or a saddle."], "structures_in_r²SCAN+rVV10": {"surface_cell_ang": [[10.07, 0.0], [-5.04, 8.72]], "flat": {"shape": "planar", "raised_atoms": 0, "distances_between_neighbours_ang": [2.53, 2.53, 2.53], "each_atom's_nearest_in_the_slab_ang": ["W 2.44, W 2.70, W 2.70", "W 2.44, W 2.70, W 2.70", "W 2.44, W 2.70, W 2.70"], "heights_over_the_clean_slab's_highest_atom_but_H_ang": [2.0, 2.0, 2.0], "largest_move_of_a_slab_atom_but_H_ang": 0.04, "bader_charge_e": -0.72, "atoms'_Hirshfeld_moments_muB": [0.0, 0.0, 0.0], "moment_of_the_cell_muB": 0.0, "work_function_eV": 4.35, "binding_within_the_cluster_lifted_off_and_frozen_eV": 3.55, "binding_of_that_frozen_cluster_to_the_slab_eV": 8.3, "distance_to_its_periodic_image_ang": 8.0, "atoms_from_its_middle_ang": ["Cu 1.46 0.00 0.00", "Cu -0.73 1.27 0.00", "Cu -0.73 -1.27 0.00"], "nearest_slab_atoms_ang": ["W 0.00 0.00 -1.96", "W 0.00 2.94 -1.99", "W 2.55 -1.47 -1.99", "W -2.55 -1.47 -1.99", "W -2.55 1.47 -1.99", "W 2.55 1.47 -1.99", "W 0.00 -2.94 -1.99", "C -0.85 -1.47 -3.35", "C -0.85 1.47 -3.35", "C 1.69 0.00 -3.35"]}, "heaped": {"shape": "planar", "raised_atoms": 1, "distances_between_neighbours_ang": [2.32, 2.33, 2.84], "each_atom's_nearest_in_the_slab_ang": ["W 2.47, W 2.69, W 2.69", "W 3.84", "W 2.44, W 2.74, W 2.75"], "heights_over_the_clean_slab's_highest_atom_but_H_ang": [1.99, 3.85, 2.04], "largest_move_of_a_slab_atom_but_H_ang": 0.02, "bader_charge_e": -0.48, "atoms'_Hirshfeld_moments_muB": [0.0, 0.0, 0.0], "moment_of_the_cell_muB": 0.0, "work_function_eV": 4.37, "binding_within_the_cluster_lifted_off_and_frozen_eV": 3.79, "binding_of_that_frozen_cluster_to_the_slab_eV": 6.35, "distance_to_its_periodic_image_ang": 7.2, "atoms_from_its_middle_ang": ["Cu 1.41 0.00 -0.64", "Cu 0.02 0.00 1.23", "Cu -1.43 0.00 -0.59"], "nearest_slab_atoms_ang": ["W -0.07 0.00 -2.61", "W 2.48 1.47 -2.62", "W 2.48 -1.47 -2.62", "W -2.58 -1.46 -2.61", "W -2.58 1.46 -2.61", "C 1.64 0.00 -3.98"]}}, "lone_adatom": {"binding_against_the_free_atom_eV": {"r²SCAN+rVV10": 3.82, "RPBE": 2.91, "PBEsol": 3.75}, "in_r²SCAN+rVV10": {"each_atom's_nearest_in_the_slab_ang": ["W 2.55, W 2.55, W 2.56"], "heights_over_the_clean_slab's_highest_atom_but_H_ang": [1.9], "largest_move_of_a_slab_atom_but_H_ang": 0.05, "bader_charge_e": -0.23, "atoms'_Hirshfeld_moments_muB": [0.0], "moment_of_the_cell_muB": 0.0, "work_function_eV": 4.55}}, "free_atom's_unpaired_electrons": {"r²SCAN+rVV10": 1.0, "RPBE": 1.0, "PBEsol": 1.0}, "bulk_metal_cohesive_energy_eV": {"r²SCAN+rVV10": 4.14, "RPBE": 3.04, "PBEsol": 4.08}, "clean_slab_in_r²SCAN+rVV10": {"work_function_eV": 5.18}, "other_runs": "Those of the lone adatom, the clean slab and the other references are in this pair's record of two atoms, and each smaller cluster's in its own.", "run_times": ["relaxations with a learned potential, and not DFT, 3 runs (87 atoms): 1 to 10 s each on one shared H100.", "search for a cluster's structures on the learned potential PET-MAD-S v1.6.0 (87 atoms): 654 s on 8 vCPUs (AMD EPYC).", "search for a cluster's structures on the learned potential PET-OMat-S v1.0.0 (87 atoms): 380 s on 8 vCPUs (AMD EPYC).", "r²SCAN+rVV10 points of a first look at a cluster, in the DFT code, 3 runs (87 atoms): 48 to 125 s each on 8 vCPUs (AMD EPYC, Intel Xeon).", "r²SCAN+rVV10 points of a first look at a cluster (first steps chosen on PET-MAD-S v1.6.0, corrected to them), in the DFT code, 4 runs (87 atoms): 63 to 173 s each on 8 vCPUs (AMD EPYC, Intel Xeon).", "r²SCAN+rVV10 points of a first look at a cluster (first steps chosen on PET-OMat-S v1.0.0, corrected to them), in the DFT code, 7 runs (87 atoms): 56 to 121 s each on 8 vCPUs (AMD EPYC, Intel Xeon).", "r²SCAN+rVV10 points that relax a cluster (first steps chosen on PET-OMat-S v1.0.0, corrected to them), in the DFT code (87 atoms): 564 s on 8 vCPUs (Intel Xeon).", "r²SCAN+rVV10 points that relax a cluster, with the search for lower states (first steps chosen on PET-MAD-S v1.6.0, corrected to them), in the DFT code, 2 runs (87 atoms): 339 to 698 s each on 16 vCPUs (AMD EPYC).", "r²SCAN+rVV10 points that relax a cluster, with the search for lower states (first steps chosen on PET-OMat-S v1.0.0, corrected to them), in the DFT code, 3 runs (87 atoms): 462 to 1,455 s each on 16 vCPUs (AMD EPYC, Intel Xeon).", "RPBE points that relax a cluster, with the search for lower states (first steps chosen on PET-MAD-S v1.6.0, corrected to them), in the DFT code (87 atoms): 428 s on 16 vCPUs (Intel Xeon).", "PBEsol points that relax a cluster, with the search for lower states (first steps chosen on PET-MAD-S v1.6.0, corrected to them), in the DFT code (87 atoms): 285 s on 16 vCPUs (Intel Xeon).", "r²SCAN+rVV10 single points of a cluster lifted off its slab, with the search for lower states, in the DFT code, 2 runs (3 atoms): 134 to 144 s each on 8 vCPUs (AMD EPYC, Intel Xeon).", "RPBE points that relax a cluster, with the search for lower states (first steps chosen on PET-OMat-S v1.0.0, corrected to them), in the DFT code (87 atoms): 760 s on 16 vCPUs (Intel Xeon).", "PBEsol points that relax a cluster, with the search for lower states (first steps chosen on PET-OMat-S v1.0.0, corrected to them), in the DFT code (87 atoms): 190 s on 16 vCPUs (AMD EPYC)."]}